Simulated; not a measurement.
{"material": "Cc Ga₂S₃(010) on Fd-3m Si(100)", "family": "junctions of semiconductors and insulators", "design": {"substrate": "Si", "film": "Ga2S3", "fit": 1}, "method": "One abrupt interface between two stoichiometric slabs in vacuum, at 0 K, with the film strained to the substrate. Indices are on the axes of each space group's standard setting. Each crystal was relaxed beforehand in r²SCAN+rVV10 in VASP. The learned potential PET-MAD ranked its faces and endings, and with D3 chose the arrangement, and but for magnetic metals and some other magnets set the film's thinning and inner displacements and each slab's far face, which DFT holds as they are. r²SCAN+rVV10 in our DFT code (PAW, 480 eV, dipole correction) relaxed up to 6 Å on each side of the interface, and the same atoms of each slab alone, for up to three pairs of endings. The values are those of the pair with the highest work of separation less the cost of its two cuts, which is the potential's less what the bare slabs gain in DFT. That pair's bare film is then compared, by its shape, with a table, made once beforehand, of the substrates that this library's calculations relaxed for the same cut of its face. Here the most like of them lies clearly above the lowest in a cell that tiles this one, of those with no more paired anions. So the film is also started from that lowest slab, strained to fit, and relaxed and run in the same way as the search's. It ends 0.18 J/m² lower, so the work of separation, the film's bare levels and the dipole are that film's. The field that carries the film's band edges to the interface in the joined cell is still fitted with the search's own film. Band edges are those of the unstrained bulk crystals in HSE06, plus any spin–orbit shift, lined up by the atoms' potentials in each slab's middle, and followed to the interface along any field there. The spin–orbit shifts of Ga₂S₃ are from r²SCAN in VASP.", "check_against_measurements": {"summary": "The valence offsets were compared with published measurements on 103 pairs, whatever face was measured, and the conduction offsets on 40, many of them derived from measured gaps. They were 0.91 and 0.93 eV off (root mean square). Half of the valence offsets were within 0.38 eV, but 19 missed by over 1 eV, and the worst by 3.9 eV. Sorted afterwards, those with a face that is said to be made neutral by a partly filled plane, or with a warning of a field, did no better than predicting no change, and those with a gap of over 6 eV were about 1.2 eV off. The work and the dipole are unchecked. About a fifth of the library was added after this comparison: most of its magnets, ordered alloys and semimetals, every crystal of over 24 atoms, and those with Pr, Nd or a noble gas.", "properties": {"valence offset": {"bar": "missed, with a mean error in a change of 0.92 eV, against a bar of 0.35 and 1.76 for predicting no change", "least_change_taken_as_resolved": "0.95 eV"}, "conduction offset": {"bar": "missed, with a mean error in a change of 0.70 eV, against a bar of 0.35 and 1.42 for predicting no change", "least_change_taken_as_resolved": "0.95 eV"}}}, "known_limit": "Our DFT code often warns that a k-mesh, which is shifted off Γ, lacks the crystal's symmetry. For 107 bulk crystals with that warning, the HSE06 gaps were within 0.1 eV of VASP's. Its effect on the slabs is untested.", "warnings": ["Nothing tests how far the two crystals would react in time, or whether this interface could be grown. Other faces, endings or oxygen contents can give very different values."], "caution": "Some of these results are doubtful; see the notes after them.", "substrate": {"formula": "Si", "space_group": "Fd-3m", "lattice_lengths_A": [5.431, 5.431, 5.431], "face": "(100)", "cells_in_the_ending": 1, "outer_planes_before_relaxing": "Si, Si at 1.4 Å, Si at 2.7 Å", "hse06_gap_eV": 1.12, "r2scan_rvv10_gap_without_spin_orbit_coupling_eV": 0.72, "spin_orbit_coupling_included": false, "bare_ionisation_energy_eV": null, "bare_electron_affinity_eV": null}, "film": {"formula": "Ga2S3", "space_group": "Cc", "lattice_lengths_A": [11.11, 6.403, 7.027], "face": "(010)", "cells_in_the_ending": 1, "outer_planes_before_relaxing": "GaS, GaS₂ at 2.1 Å (the cut goes through a plane of Ga₂S₃, and leaves it partly filled, with GaS)", "on_the_relaxed_bare_face": "each element's outermost atom lies at a depth of 0.0 Å for S and 0.9 Å for Ga", "note": "The lattice lengths are the unstrained crystal's, and the bare levels the strained film's.", "hse06_gap_eV": 2.98, "r2scan_rvv10_gap_without_spin_orbit_coupling_eV": 2.33, "spin_orbit_coupling_included": true, "bare_ionisation_energy_eV": 7.03, "bare_electron_affinity_eV": 4.05}, "fit": "2 cells of Ga₂S₃(010) on 9 of Si(100), with [100] along [011], in 132.7 Å² and 291 atoms; the film is strained by +3.8% and −4.3% in the plane and +0.3% along its normal", "values": {"valence_offset_eV": null, "conduction_offset_eV": null, "work_of_separation_J_per_m2": null, "shortest_distance_across_A": null, "interface_dipole_eV": null, "alignment": null}, "standard_errors": {}, "definitions": {"valence_offset_eV": "The film's valence edge less the substrate's.", "conduction_offset_eV": "The film's conduction edge less the substrate's.", "work_of_separation_J_per_m2": "The energy to part the interface into two relaxed slabs, with the film still strained.", "shortest_distance_across_A": "The shortest distance between an atom of the substrate and one of the film.", "interface_dipole_eV": "How far joining raises the film's levels against the substrate's, from where a common vacuum level puts them."}, "search": ["Si ends, before relaxing and in one cell of its face, in Si, Si at 1.4 Å, Si at 2.7 Å", "Ga₂S₃ ends, before relaxing and in one cell of its face, in GaS, GaS₂ at 2.1 Å (the cut goes through a plane of Ga₂S₃, and leaves it partly filled, with GaS)", "the far face of Si, away from the interface, is capped with hydrogen, which the count of atoms includes"], "other_endings": [], "bonding": null, "structure": {"cell_A": [[-11.521, 0.0, 0.0], [-3.84, -11.521, 0.0], [0.0, 0.0, 60.48]], "symbols": "Si Si Si Si Si Si Si Si Si Si Si Si Si Si Si Si Si H H Si Si Si Si Si Si Si Si Si Si Si Si Si Si Si Si Si H H Si Si Si Si Si Si Si Si Si Si Si Si Si Si Si Si Si H H Si Si Si Si Si Si Si Si Si Si Si Si Si Si Si Si Si H H Si Si Si Si Si Si Si Si Si Si Si Si Si Si Si Si Si H H Si Si Si Si Si Si Si Si Si Si Si Si Si Si Si Si Si H H Si Si Si Si Si Si Si Si Si Si Si Si Si Si Si Si Si H H Si Si Si Si Si Si Si Si Si Si Si Si Si Si Si Si Si H H Si Si Si Si Si Si Si Si Si Si Si Si Si Si Si Si Si H H S Ga S S Ga Ga S S S Ga Ga S S S Ga Ga S S S Ga Ga S S S Ga Ga S S S Ga Ga S S S Ga Ga S S S Ga Ga S S S Ga Ga S S S Ga Ga S S S Ga Ga S S Ga S S Ga S S Ga Ga S S S Ga Ga S S S Ga Ga S S S Ga Ga S S S Ga Ga S S S Ga Ga S S S Ga Ga S S S Ga Ga S S S Ga Ga S S S Ga Ga S S S Ga Ga S S Ga S", "substrate_atoms": 171, "positions_from_the_learned_potential_A": [[-9.6, -5.46, 8.97], [-11.52, -5.79, 10.26], [-11.52, -7.7, 11.61], [-9.6, -7.68, 12.97], [-9.6, -5.76, 14.32], [-11.52, -5.76, 15.68], [-11.52, -7.68, 17.04], [-9.6, -7.68, 18.4], [-9.6, -5.76, 19.76], [-11.52, -5.76, 21.11], [-11.52, -7.68, 22.47], [-9.6, -7.68, 23.83], [-9.6, -5.76, 25.19], [-11.51, -5.76, 26.59], [-11.49, -7.69, 27.95], [-9.64, -7.73, 29.46], [-10.01, -5.72, 30.75], [-9.61, -3.99, 8.74], [-9.6, -6.02, 7.59], [-9.6, -1.62, 8.97], [-11.52, -1.94, 10.26], [-11.52, -3.86, 11.61], [-9.6, -3.84, 12.97], [-9.6, -1.92, 14.32], [-11.52, -1.92, 15.68], [-11.52, -3.84, 17.04], [-9.6, -3.84, 18.4], [-9.6, -1.92, 19.76], [-11.52, -1.92, 21.11], [-11.52, -3.84, 22.47], [-9.6, -3.84, 23.83], [-9.6, -1.92, 25.19], [-11.51, -1.97, 26.51], [-11.49, -3.82, 27.96], [-9.56, -3.85, 29.36], [-8.77, -1.89, 30.41], [-9.61, -0.15, 8.74], [-9.6, -2.18, 7.59], [-5.76, -5.46, 8.97], [-7.68, -5.79, 10.26], [-7.68, -7.7, 11.61], [-5.76, -7.68, 12.97], [-5.76, -5.76, 14.32], [-7.68, -5.76, 15.68], [-7.68, -7.68, 17.04], [-5.76, -7.68, 18.4], [-5.76, -5.76, 19.76], [-7.68, -5.76, 21.11], [-7.68, -7.68, 22.47], [-5.76, -7.68, 23.83], [-5.76, -5.76, 25.19], [-7.68, -5.84, 26.58], [-7.62, -7.66, 28.13], [-5.56, -7.56, 29.45], [-4.96, -5.69, 30.83], [-5.77, -3.99, 8.74], [-5.76, -6.02, 7.59], [-5.76, -1.62, 8.97], [-7.68, -1.94, 10.26], [-7.68, -3.86, 11.61], [-5.76, -3.84, 12.97], [-5.76, -1.92, 14.32], [-7.68, -1.92, 15.68], [-7.68, -3.84, 17.04], [-5.76, -3.84, 18.4], [-5.76, -1.92, 19.76], [-7.68, -1.92, 21.11], [-7.68, -3.84, 22.47], [-5.76, -3.84, 23.83], [-5.76, -1.92, 25.19], [-7.69, -2.0, 26.55], [-7.65, -3.97, 27.96], [-5.71, -3.95, 29.32], [-6.37, -1.94, 30.39], [-5.77, -0.15, 8.74], [-5.76, -2.18, 7.59], [-9.6, -9.3, 8.97], [-11.52, -9.63, 10.26], [-7.68, -0.02, 11.61], [-9.6, -11.52, 12.97], [-9.6, -9.6, 14.32], [-11.52, -9.6, 15.68], [-11.52, -11.52, 17.04], [-5.76, -0.0, 18.4], [-9.6, -9.6, 19.76], [-11.52, -9.6, 21.11], [-7.68, -0.0, 22.47], [-5.76, -0.0, 23.83], [-9.6, -9.6, 25.19], [-11.53, -9.55, 26.5], [-11.61, -11.5, 27.73], [-5.93, -0.04, 29.09], [-9.88, -9.82, 30.64], [-9.61, -7.83, 8.74], [-9.6, -9.86, 7.59], [-1.92, -5.46, 8.97], [-3.84, -5.79, 10.26], [-3.84, -7.7, 11.61], [-13.44, -7.68, 12.97], [-1.92, -5.76, 14.32], [-3.84, -5.76, 15.68], [-3.84, -7.68, 17.04], [-13.44, -7.68, 18.4], [-13.44, -5.76, 19.76], [-3.84, -5.76, 21.11], [-3.84, -7.68, 22.47], [-13.44, -7.68, 23.83], [-1.92, -5.76, 25.19], [-3.85, -5.74, 26.51], [-3.86, -7.71, 27.8], [-13.51, -7.7, 29.17], [-2.49, -5.71, 30.3], [-1.93, -3.99, 8.74], [-13.44, -6.02, 7.59], [-1.92, -1.62, 8.97], [-3.84, -1.94, 10.26], [-3.84, -3.86, 11.61], [-1.92, -3.84, 12.97], [-1.92, -1.92, 14.32], [-3.84, -1.92, 15.68], [-3.84, -3.84, 17.04], [-1.92, -3.84, 18.4], [-1.92, -1.92, 19.76], [-3.84, -1.92, 21.11], [-3.84, -3.84, 22.47], [-1.92, -3.84, 23.83], [-1.92, -1.92, 25.19], [-3.84, -1.83, 26.52], [-3.92, -3.76, 27.79], [-2.01, -3.76, 29.13], [-2.43, -1.86, 30.38], [-1.93, -0.15, 8.74], [-1.92, -2.18, 7.59], [-5.76, -9.3, 8.97], [-7.68, -9.63, 10.26], [-3.84, -0.02, 11.61], [-5.76, -11.52, 12.97], [-5.76, -9.6, 14.32], [-7.68, -9.6, 15.68], [-7.68, -11.52, 17.04], [-5.76, -11.52, 18.4], [-5.76, -9.6, 19.76], [-7.68, -9.6, 21.11], [-3.84, -0.0, 22.47], [-1.92, -0.0, 23.83], [-5.76, -9.6, 25.19], [-7.67, -9.54, 26.62], [-7.67, -11.47, 27.97], [-5.63, -11.46, 29.28], [-4.82, -9.57, 30.42], [-5.77, -7.83, 8.74], [-5.76, -9.86, 7.59], [-13.44, -9.3, 8.97], [-3.84, -9.63, 10.26], [-11.52, -0.02, 11.61], [-13.44, -11.52, 12.97], [-13.44, -9.6, 14.32], [-3.84, -9.6, 15.68], [0.0, 0.0, 17.04], [-9.6, -0.0, 18.4], [-13.44, -9.6, 19.76], [-3.84, -9.6, 21.11], [-11.52, -0.0, 22.47], [-9.6, -0.0, 23.83], [-13.44, -9.6, 25.19], [-3.84, -9.66, 26.52], [-11.48, -0.09, 27.86], [-9.58, -0.02, 29.24], [-13.9, -9.61, 30.53], [-13.45, -7.83, 8.74], [-13.44, -9.86, 7.59], [-8.79, -1.98, 52.89], [-7.55, -3.51, 52.05], [-4.21, -4.91, 50.58], [-7.61, -5.52, 51.25], [-8.47, -1.38, 50.67], [-6.33, -4.49, 49.69], [-2.32, -2.09, 49.51], [-6.24, -8.11, 49.51], [-6.34, -2.32, 50.39], [-2.72, -4.16, 49.05], [-6.18, -7.3, 47.48], [-9.88, -5.02, 47.42], [-1.94, -5.57, 47.61], [-6.18, -4.98, 47.47], [-2.26, -1.54, 47.35], [-8.07, -10.23, 46.44], [-8.03, -2.09, 46.37], [-4.05, -2.4, 46.32], [-8.0, -7.96, 46.23], [-8.05, -4.36, 46.23], [-4.17, -1.54, 44.3], [-4.12, -5.08, 44.23], [-7.97, -5.23, 44.21], [-7.99, -10.78, 44.19], [-8.06, -1.61, 44.1], [-6.14, -4.5, 43.24], [-2.23, -2.14, 43.15], [-6.05, -8.11, 43.13], [-6.04, -2.21, 43.12], [-2.25, -4.42, 43.05], [-6.09, -7.3, 41.09], [-9.88, -5.08, 41.02], [-2.21, -5.23, 41.0], [-6.07, -5.02, 40.98], [-2.3, -1.61, 40.89], [-8.06, -10.26, 40.03], [-7.99, -2.14, 39.93], [-4.13, -2.35, 39.92], [-7.96, -7.97, 39.9], [-8.01, -4.42, 39.84], [-4.15, -1.5, 37.89], [-4.14, -5.05, 37.88], [-7.88, -5.26, 37.81], [-8.04, -10.74, 37.77], [-8.07, -1.58, 37.68], [-6.09, -4.4, 36.77], [-2.24, -2.12, 36.73], [-5.86, -8.36, 36.62], [-6.04, -2.13, 36.73], [-2.31, -4.4, 36.63], [-6.61, -7.0, 35.12], [-9.85, -5.1, 34.12], [-2.32, -5.28, 34.59], [-6.12, -4.98, 34.6], [-2.43, -1.48, 34.47], [-8.0, -10.19, 33.9], [-4.22, -2.47, 33.68], [-8.05, -7.9, 33.61], [-4.44, -1.49, 31.73], [-8.05, -10.55, 31.6], [-4.95, -7.74, 52.89], [-3.71, -9.27, 52.05], [-11.89, -10.67, 50.58], [-3.77, -11.28, 51.25], [-4.63, -7.14, 50.67], [-14.01, -10.25, 49.69], [-10.0, -7.85, 49.51], [-10.08, -2.35, 49.51], [-14.02, -8.08, 50.39], [-10.4, -9.92, 49.05], [-10.02, -1.54, 47.48], [-6.04, -10.78, 47.42], [-9.62, -11.33, 47.61], [-13.86, -10.74, 47.47], [-9.94, -7.31, 47.35], [-11.91, -4.47, 46.44], [-4.19, -7.85, 46.37], [-11.73, -8.16, 46.32], [-11.84, -2.2, 46.23], [-4.21, -10.12, 46.23], [-11.85, -7.3, 44.3], [-11.8, -10.84, 44.23], [-4.13, -10.99, 44.21], [-11.83, -5.02, 44.19], [-4.22, -7.37, 44.1], [-13.82, -10.26, 43.24], [-9.91, -7.9, 43.15], [-9.89, -2.35, 43.13], [-13.73, -7.97, 43.12], [-9.93, -10.18, 43.05], [-9.93, -1.54, 41.09], [-6.04, -10.84, 41.02], [-9.89, -10.99, 41.0], [-13.75, -10.78, 40.98], [-9.98, -7.37, 40.89], [-11.9, -4.5, 40.03], [-4.15, -7.9, 39.93], [-11.81, -8.11, 39.92], [-11.8, -2.21, 39.9], [-4.17, -10.18, 39.84], [-11.86, -7.27, 37.89], [-11.86, -10.83, 37.86], [-4.07, -11.04, 37.81], [-11.87, -5.0, 37.77], [-4.22, -7.32, 37.69], [-13.81, -10.22, 36.75], [-9.96, -7.86, 36.71], [-9.66, -2.68, 36.55], [-13.74, -7.93, 36.73], [-10.02, -10.16, 36.65], [-10.44, -1.39, 35.01], [-5.94, -10.81, 34.35], [-9.94, -10.98, 34.6], [-13.85, -10.84, 34.58], [-10.14, -7.3, 34.45], [-11.95, -4.55, 33.74], [-12.08, -8.1, 33.68], [-11.92, -2.24, 33.47], [-11.91, -9.42, 31.97], [-12.07, -5.48, 31.5]], "relaxed_positions_A": [[-9.6, -5.46, 8.97], [-11.52, -5.79, 10.26], [-11.52, -7.7, 11.61], [-9.6, -7.68, 12.97], [-9.6, -5.76, 14.32], [-11.52, -5.76, 15.68], [-11.52, -7.68, 17.04], [-9.6, -7.68, 18.4], [-9.6, -5.76, 19.76], [-11.52, -5.76, 21.11], [-11.52, -7.68, 22.47], [-9.6, -7.68, 23.83], [-9.6, -5.76, 25.19], [-11.5, -5.75, 26.6], [-11.48, -7.68, 27.98], [-9.66, -7.69, 29.56], [-10.19, -5.63, 30.87], [-9.61, -3.99, 8.74], [-9.6, -6.02, 7.59], [-9.6, -1.62, 8.97], [-11.52, -1.94, 10.26], [-11.52, -3.86, 11.61], [-9.6, -3.84, 12.97], [-9.6, -1.92, 14.32], [-11.52, -1.92, 15.68], [-11.52, -3.84, 17.04], [-9.6, -3.84, 18.4], [-9.6, -1.92, 19.76], [-11.52, -1.92, 21.11], [-11.52, -3.84, 22.47], [-9.6, -3.84, 23.83], [-9.6, -1.92, 25.19], [-11.51, -1.99, 26.51], [-11.44, -3.82, 27.98], [-9.57, -3.72, 29.5], [-8.91, -1.84, 30.86], [-9.61, -0.15, 8.74], [-9.6, -2.18, 7.59], [-5.76, -5.46, 8.97], [-7.68, -5.79, 10.26], [-7.68, -7.7, 11.61], [-5.76, -7.68, 12.97], [-5.76, -5.76, 14.32], [-7.68, -5.76, 15.68], [-7.68, -7.68, 17.04], [-5.76, -7.68, 18.4], [-5.76, -5.76, 19.76], [-7.68, -5.76, 21.11], [-7.68, -7.68, 22.47], [-5.76, -7.68, 23.83], [-5.76, -5.76, 25.19], [-7.69, -5.82, 26.59], [-7.67, -7.65, 28.15], [-5.62, -7.53, 29.44], [-5.01, -5.65, 30.79], [-5.77, -3.99, 8.74], [-5.76, -6.02, 7.59], [-5.76, -1.62, 8.97], [-7.68, -1.94, 10.26], [-7.68, -3.86, 11.61], [-5.76, -3.84, 12.97], [-5.76, -1.92, 14.32], [-7.68, -1.92, 15.68], [-7.68, -3.84, 17.04], [-5.76, -3.84, 18.4], [-5.76, -1.92, 19.76], [-7.68, -1.92, 21.11], [-7.68, -3.84, 22.47], [-5.76, -3.84, 23.83], [-5.76, -1.92, 25.19], [-7.7, -2.01, 26.57], [-7.72, -3.97, 27.99], [-5.76, -3.9, 29.29], [-6.48, -1.93, 30.37], [-5.77, -0.15, 8.74], [-5.76, -2.18, 7.59], [-9.6, -9.3, 8.97], [-11.52, -9.63, 10.26], [-7.68, -0.02, 11.61], [-9.6, -11.52, 12.97], [-9.6, -9.6, 14.32], [-11.52, -9.6, 15.68], [-11.52, -11.52, 17.04], [-5.76, 0.0, 18.4], [-9.6, -9.6, 19.76], [-11.52, -9.6, 21.11], [-7.68, 0.0, 22.47], [-5.76, 0.0, 23.83], [-9.6, -9.6, 25.19], [-11.52, -9.54, 26.51], [-11.63, -11.49, 27.73], [-5.95, -0.05, 29.07], [-9.89, -9.83, 30.62], [-9.61, -7.83, 8.74], [-9.6, -9.86, 7.59], [-1.92, -5.46, 8.97], [-3.84, -5.79, 10.26], [-3.84, -7.7, 11.61], [-13.44, -7.68, 12.97], [-1.92, -5.76, 14.32], [-3.84, -5.76, 15.68], [-3.84, -7.68, 17.04], [-13.44, -7.68, 18.4], [-13.44, -5.76, 19.76], [-3.84, -5.76, 21.11], [-3.84, -7.68, 22.47], [-13.44, -7.68, 23.83], [-1.92, -5.76, 25.19], [-3.86, -5.75, 26.52], [-3.89, -7.74, 27.8], [-13.52, -7.72, 29.14], [-2.61, -5.7, 30.17], [-1.93, -3.99, 8.74], [-13.44, -6.02, 7.59], [-1.92, -1.62, 8.97], [-3.84, -1.94, 10.26], [-3.84, -3.86, 11.61], [-1.92, -3.84, 12.97], [-1.92, -1.92, 14.32], [-3.84, -1.92, 15.68], [-3.84, -3.84, 17.04], [-1.92, -3.84, 18.4], [-1.92, -1.92, 19.76], [-3.84, -1.92, 21.11], [-3.84, -3.84, 22.47], [-1.92, -3.84, 23.83], [-1.92, -1.92, 25.19], [-3.84, -1.83, 26.5], [-3.98, -3.74, 27.78], [-2.0, -3.76, 29.05], [-2.55, -1.89, 30.29], [-1.93, -0.15, 8.74], [-1.92, -2.18, 7.59], [-5.76, -9.3, 8.97], [-7.68, -9.63, 10.26], [-3.84, -0.02, 11.61], [-5.76, -11.52, 12.97], [-5.76, -9.6, 14.32], [-7.68, -9.6, 15.68], [-7.68, -11.52, 17.04], [-5.76, -11.52, 18.4], [-5.76, -9.6, 19.76], [-7.68, -9.6, 21.11], [-3.84, 0.0, 22.47], [-1.92, 0.0, 23.83], [-5.76, -9.6, 25.19], [-7.68, -9.53, 26.63], [-7.7, -11.49, 27.96], [-5.63, -11.49, 29.25], [-4.82, -9.55, 30.31], [-5.77, -7.83, 8.74], [-5.76, -9.86, 7.59], [-13.44, -9.3, 8.97], [-3.84, -9.63, 10.26], [-11.52, -0.02, 11.61], [-13.44, -11.52, 12.97], [-13.44, -9.6, 14.32], [-3.84, -9.6, 15.68], [0.0, 0.0, 17.04], [-9.6, 0.0, 18.4], [-13.44, -9.6, 19.76], [-3.84, -9.6, 21.11], [-11.52, 0.0, 22.47], [-9.6, 0.0, 23.83], [-13.44, -9.6, 25.19], [-3.84, -9.68, 26.52], [-11.43, -0.11, 27.86], [-9.55, -0.12, 29.27], [-13.89, -9.65, 30.47], [-13.45, -7.83, 8.74], [-13.44, -9.86, 7.59], [-8.69, -1.91, 52.83], [-7.45, -3.45, 51.99], [-4.1, -4.85, 50.52], [-7.5, -5.46, 51.19], [-8.37, -1.32, 50.61], [-6.23, -4.43, 49.63], [-2.22, -2.03, 49.45], [-6.14, -8.05, 49.45], [-6.24, -2.25, 50.33], [-2.62, -4.1, 48.99], [-6.07, -7.23, 47.42], [-9.78, -4.96, 47.36], [-1.84, -5.5, 47.55], [-6.08, -4.92, 47.41], [-2.16, -1.48, 47.29], [-7.97, -10.17, 46.39], [-7.93, -2.02, 46.31], [-3.94, -2.34, 46.26], [-7.9, -7.89, 46.17], [-7.95, -4.3, 46.17], [-4.07, -1.47, 44.24], [-4.02, -5.02, 44.17], [-7.87, -5.17, 44.15], [-7.89, -10.71, 44.13], [-7.96, -1.55, 44.04], [-6.03, -4.43, 43.18], [-2.13, -2.07, 43.09], [-5.95, -8.05, 43.07], [-5.94, -2.14, 43.06], [-2.15, -4.35, 42.99], [-5.99, -7.23, 41.03], [-9.78, -5.02, 40.96], [-2.11, -5.17, 40.94], [-5.97, -4.95, 40.92], [-2.19, -1.55, 40.83], [-7.95, -10.19, 39.97], [-7.89, -2.07, 39.88], [-4.03, -2.28, 39.86], [-7.86, -7.9, 39.85], [-7.91, -4.35, 39.78], [-4.08, -1.43, 37.83], [-4.04, -5.0, 37.8], [-7.77, -5.21, 37.76], [-7.97, -10.67, 37.71], [-7.97, -1.56, 37.6], [-5.99, -4.35, 36.71], [-2.14, -2.04, 36.67], [-5.76, -8.33, 36.58], [-5.93, -2.09, 36.65], [-2.19, -4.31, 36.62], [-6.54, -6.97, 35.1], [-9.72, -5.25, 33.08], [-1.98, -5.33, 34.66], [-6.11, -4.94, 34.55], [-2.33, -1.44, 34.42], [-7.9, -10.23, 33.84], [-4.06, -2.51, 33.61], [-7.9, -7.93, 33.54], [-4.53, -1.49, 31.69], [-8.04, -10.57, 31.56], [-4.85, -7.67, 52.83], [-3.61, -9.21, 51.99], [-11.79, -10.61, 50.52], [-3.66, -11.22, 51.19], [-4.53, -7.08, 50.61], [-13.91, -10.19, 49.63], [-9.9, -7.79, 49.45], [-9.98, -2.29, 49.45], [-13.92, -8.01, 50.33], [-10.3, -9.86, 48.99], [-9.91, -1.47, 47.42], [-5.94, -10.72, 47.36], [-9.52, -11.26, 47.55], [-13.76, -10.68, 47.41], [-9.84, -7.24, 47.29], [-11.81, -4.41, 46.39], [-4.09, -7.78, 46.31], [-11.62, -8.1, 46.26], [-11.74, -2.13, 46.17], [-4.11, -10.06, 46.17], [-11.75, -7.23, 44.24], [-11.7, -10.78, 44.17], [-4.03, -10.93, 44.15], [-11.73, -4.95, 44.13], [-4.12, -7.31, 44.04], [-13.71, -10.19, 43.18], [-9.81, -7.83, 43.09], [-9.79, -2.28, 43.07], [-13.62, -7.9, 43.06], [-9.83, -10.11, 42.99], [-9.83, -1.47, 41.03], [-5.94, -10.78, 40.96], [-9.79, -10.93, 40.94], [-13.65, -10.71, 40.92], [-9.88, -7.31, 40.83], [-11.79, -4.43, 39.97], [-4.05, -7.83, 39.88], [-11.71, -8.05, 39.86], [-11.7, -2.14, 39.85], [-4.07, -10.11, 39.78], [-11.78, -7.21, 37.82], [-11.78, -10.79, 37.78], [-3.97, -11.01, 37.76], [-11.76, -4.93, 37.73], [-4.13, -7.26, 37.64], [-13.74, -10.18, 36.68], [-9.89, -7.74, 36.55], [-9.49, -2.69, 36.36], [-13.66, -7.9, 36.68], [-9.95, -10.07, 36.58], [-10.27, -1.35, 34.86], [-5.82, -10.79, 34.26], [-9.86, -10.96, 34.56], [-13.79, -10.78, 34.5], [-10.03, -7.42, 34.21], [-11.91, -4.42, 33.47], [-12.02, -8.18, 33.68], [-11.82, -2.16, 33.35], [-11.94, -9.5, 31.94], [-12.34, -5.62, 31.52]], "largest_force_eV_per_A": 0.034}, "notes_on_the_results": {"warnings": ["Alone, the slab of Si has states deep in its gap, as a face that isn't fully reconstructed does. Its bare levels, the dipole and the work may therefore be far from a real surface's, and so may the line-up where the crystals hardly bond.", "Ga₂S₃'s bare levels, and so the dipole, are those of its partly filled plane, and may be far from a real surface's. So may the line-up, where the crystals hardly bond.", "The joined cell has rearranged, moving an atom of Ga in Ga₂S₃ by 2.3 Å, and another search could end elsewhere.", "The crystals have begun to react or mix, and the values include that. These atoms have lost at least half of their shortest bonds to their own crystal, and are bonded to the other: 1 Ga of Ga₂S₃ (from S to Si) and 1 S of Ga₂S₃ (from Ga to Si).", "Alone, the slab of Ga₂S₃ has rearranged, moving an atom of S by 3.7 Å. Its bare levels are that slab's, and the work is measured against it.", "The joined cell is the search's own, and wasn't started again from the lower bare film, so it may not be the lowest. A lower one would have a higher work, and could have another line-up and dipole.", "The comparison with measurements had each search's own bare slabs and joined cell, so it doesn't test a work that is found this way."], "why_null": "Values of work_of_separation_J_per_m2, bare_ionisation_energy_eV, bare_electron_affinity_eV, interface_dipole_eV, valence_offset_eV, conduction_offset_eV, shortest_distance_across_A, alignment and bonding that aren't known to be sound are left out."}, "run_times": ["structure search with the learned potential PET-MAD and D3 (291 atoms): 1,050 s on 16 vCPUs (AMD EPYC).", "r²SCAN+rVV10 potentials and edges of a bulk crystal in our DFT code, 2 runs (2 to 10 atoms): 5 to 16 s each on 16 vCPUs (Intel Xeon).", "HSE06 band edges of a bulk crystal in our DFT code, 2 runs (2 to 10 atoms): 6 to 13 s each on 16 vCPUs (AMD EPYC, Intel Xeon).", "r²SCAN+rVV10 relaxation of a slab in our DFT code, 3 runs (120 to 291 atoms): 101 to 982 s each on 16 vCPUs (AMD EPYC).", "r²SCAN+rVV10 single point of a slab in our DFT code, 3 runs (120 to 291 atoms): 51 to 265 s each on 16 vCPUs (AMD EPYC).", "r²SCAN+rVV10 relaxation of the film that starts from the table's slab in our DFT code (120 atoms): 262 s on 16 vCPUs (Intel Xeon).", "r²SCAN+rVV10 single point of the film that starts from the table's slab in our DFT code (120 atoms): 168 s on 16 vCPUs (Intel Xeon).", "HSE06 band edges of Si, at listed points and over the zone, in our DFT code (2 atoms): 7 s on 16 vCPUs (AMD EPYC).", "HSE06 band edges of Ga₂S₃, at listed points and over the zone, in our DFT code (10 atoms): 22 s on 16 vCPUs (AMD EPYC)."]}